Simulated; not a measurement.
{"formula": "LaCmZr2O7", "space_group": "Imma", "property": "magnetic ordering temperature, exchange couplings and magnons", "method": {"name": "r²SCAN fit to collinear orders' energies, with a classical Monte Carlo", "program": "The DFT code and UppASD 6.0.2", "known_error": "Our tests had too few crystals with such spins to give its error."}, "notes": ["These values belong to the calculated collinear order, which may well not be the real one, and another order would have others.", "The couplings are from the energies of collinear orders, with the relaxed crystal held. 14 runs were made, in cells of up to 44 atoms. The k-meshes have 18 to 27 points.", "The Curie–Weiss temperature is much rougher than an ordering temperature, and can have the wrong sign where couplings compete.", "With the same couplings, quantum spins S would have mean-field and Curie–Weiss temperatures (S + 1)/S times as large as these classical ones.", "The remaining notes are on the crystal's structure and ground state.", "Nearly all the compounds of Cm from which the hull is built are copies of like elements' compounds, so a missing competing phase is likelier than usual.", "The gap in r²SCAN is typically 20 to 30% too narrow, by our tests.", "With spin–orbit coupling a gap in r²SCAN is usually too narrow, so it needn't be nearer the real one than the gap without.", "r²SCAN can choose the wrong magnetic order, or give one to a crystal that really has none."], "caution": "Some of these results are doubtful; see the notes after them.", "values": {"neel_temperature_K": null}, "structure": {"cell": {"a": 7.6, "b": 7.594, "c": 10.746}, "sites": [["La", "4a", 0, 0, 0], ["Cm", "4c", 0.25, 0.25, 0.25], ["Zr", "4b", 0, 0, 0.5], ["Zr", "4d", 0.25, 0.25, 0.75], ["O", "4e", 0, 0.25, 0.1294], ["O", "4e", 0, 0.25, 0.4166], ["O", "4e", 0, 0.25, 0.8329], ["O", "16j", 0.2073, 0.0406, 0.6259]], "relaxed_in": "r²SCAN", "starting_structure": "a guess, made by putting other elements into another crystal's structure, with its cell estimated from like compounds, by learned potentials and a fit to DFT's volumes"}, "ground_state": {"method": "r²SCAN", "program": "dft", "energy_above_hull_meV_per_atom": 0, "magnetic_order": "antiferromagnetic"}, "notes_on_the_results": {"notes": ["Because of the f moments of Cm, none of the figures below is given as a value.", "They are fitted to E = −Σ J e·e over pairs of unit vectors, so a positive J favours parallel spins. There are 6 couplings, out to 7.6 Å, which take in those of longer bonds. The fit misses the energies by 0.00 meV per spin, where those energies span 7.5 meV per spin. The spins are Cm 7.0 μB, by the orders' net moments. Spin–orbit coupling is left out, and the functional describes the f moments of Cm badly, so what follows may be far from the truth.", "The chief couplings in meV, each with the first atom's number of such neighbours and how their spins lie: Cm–Cm −3.70 (2 at 3.80 Å, opposed), −0.01 (4 at 6.58 Å, opposed), −0.02 (8 at 7.60 Å, parallel), −0.01 (4 at 7.60 Å, parallel).", "All of one atom's couplings add up to: Cm +7.21 meV. In such a sum each counts as positive where it favours this order. In the model, parallel spins lie 7.4 meV per spin above this order, with the structure held.", "Cooled in UppASD, the model ends in a spiral or canted state, 0.12 meV per spin below this order. That gain is 3.2% of the cooled state's energy. In that state the Cm–Cm pairs at 6.58 Å that are opposed in this order have a mean cosine of +0.55, and the Cm–Cm pairs at 7.60 Å that are parallel in this order have a mean cosine of −0.27.", "In a classical Monte Carlo (UppASD) the cooled state orders at 3.6 K, against 29 K in mean field. That state isn't the collinear order that was calculated. Its couplings of over a twentieth of the strongest join the spins only into chains. The Monte Carlo's figure then rests on what little holds the order together, and on the shape of the sample that was simulated, so it isn't given as a value. Whether and where the real crystal orders would also depend on quantum fluctuations and on the anisotropy, which is left out. The Curie–Weiss temperature is −30 K for these classical spins."]}, "run_times": {"this_property": ["r²SCAN single point, 2 runs (22 atoms, 3×3×3 k-mesh, spin-polarised): 57 to 64 s each on 4 vCPUs (Intel Xeon).", "r²SCAN single point, 12 runs (44 atoms, spin-polarised): from 22 s (3×3×3 k-mesh) to 64 s (18 k-points) on 16 vCPUs (Intel Xeon), summing to 9.1 min.", "UppASD, classical Heisenberg Monte Carlo temperature scan with the model's ground state (2 spins and 18 couplings per cell, supercells of some thousands of spins): 72 s on 16 vCPUs (AMD EPYC).", "Together these used 2.9 vCPU-hours."]}}